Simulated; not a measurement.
{"formula": "Mn6AlGe", "space_group": "P4/mmm", "property": "Bader charges", "method": {"name": "r²SCAN, with Bader's analysis of the density", "program": "our DFT code", "known_error": "In our tests on over 100 crystals, our DFT code's and VASP's mean charges of an element differed by 0.01 e in the median, and by about 0.3 e at most, in perchlorates, where our DFT code's match a calculation with all the electrons."}, "notes": ["Sites are numbered by element in the order of the structure's list, and are given only where an element's atoms differ by 0.05 e or more.", "A Bader charge is not an oxidation state: in a salt it's usually smaller, and in an alloy it also counts how the atoms share the space.", "Our own script averages the atoms' charges, and gives any maximum of the density on a bond between two like atoms of a non-metal or metalloid to those atoms.", "Electrons between the atoms, as in an electride, count as an atom's unless the density has a maximum there.", "The remaining notes are on the crystal's structure and ground state.", "r²SCAN can give a metal moments that are too large, or that the real one lacks, and can choose the wrong order.", "r²SCAN's large moments on Mn made several metals' volumes over 5% too large in our tests."], "caution": "The crystal's structure or ground state is in some doubt; see the notes after the results.", "values": {"mean_charges_e": {"Mn": 0.01, "Al": 0.71, "Ge": -0.79}, "charges_of_unlike_sites_e": {"Mn1": -0.34, "Mn2": 0.17, "Mn3": 0.06}, "mean_basin_volumes_Å3": {"Mn": 13.4, "Al": 11.0, "Ge": 17.2}}, "structure": {"cell": {"a": 3.748, "c": 7.735}, "sites": [["Mn", "1a", 0, 0, 0], ["Mn", "1b", 0, 0, 0.5], ["Mn", "4i", 0, 0.5, 0.2509], ["Al", "1c", 0.5, 0.5, 0], ["Ge", "1d", 0.5, 0.5, 0.5]], "relaxed_in": "r²SCAN", "starting_structure": "a guess, made by putting other elements into another crystal's structure, and relaxing or resizing it with learned potentials"}, "ground_state": {"method": "r²SCAN", "program": "our DFT code", "energy_above_hull_meV_per_atom": 27, "magnetic_order": "ferrimagnetic"}, "notes_on_the_results": {"notes": ["The remaining notes are on the crystal's structure and ground state.", "In its magnetic order, a distortion shifts atoms by up to 0.02 Å, which is averaged out in the structure that is given."]}, "run_times": {"this_property": ["Our DFT code, r²SCAN single point with Bader charges (8 atoms, 800 k-points, spin-polarised): 35 s on 16 vCPUs (AMD EPYC)."]}}